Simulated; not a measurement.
{"formula": "Cu2PdF8", "space_group": "P2_1/c", "property": "band gap", "method": {"name": "HSE06, without phonons or spin–orbit coupling", "program": "dft", "known_error": "In our tests on 44 magnetic insulators of 3d metals, HSE06 missed the measured gap, mostly an edge of absorption, by 0.7 eV on average, and was usually too wide."}, "notes": ["Whether the gap is direct is judged in the zone of the magnetic cell, which is twice as large as the crystal's primitive cell and folds its bands.", "Excitations within a partly filled d shell can absorb light far below this gap.", "The remaining notes are on the crystal's structure and ground state.", "r²SCAN can choose the wrong magnetic order, or give one to a crystal that really has none."], "caution": "The crystal's structure or ground state is in some doubt; see the notes after the results.", "values": {"band_gap_eV": 2.83, "gap_type": "indirect, but nearly direct", "least_direct_gap_eV": 2.84, "sizes_of_the_largest_moments_within_atomic_spheres_μB": {"Cu": 0.81}}, "structure": {"cell": {"a": 4.92, "b": 11.691, "c": 5.246, "beta": 114.32}, "sites": [["Cu", "4e", 0.3034, 0.1701, 0.6132], ["Pd", "2a", 0, 0, 0], ["F", "4e", 0.0014, 0.5915, 0.1929], ["F", "4e", 0.0777, 0.1381, 0.8343], ["F", "4e", 0.5055, 0.7204, 0.1097], ["F", "4e", 0.5831, 0.0304, 0.7874]], "relaxed_in": "r²SCAN", "starting_structure": "a guess, made by putting other elements into another crystal's structure, and relaxing or resizing it with learned potentials"}, "ground_state": {"method": "r²SCAN", "program": "dft", "energy_above_hull_meV_per_atom": 27, "band_gap_eV": 0.92, "magnetic_order": "antiferromagnetic"}, "notes_on_the_results": {"notes": ["The remaining notes are on the crystal's structure and ground state.", "The crystal's relaxation moved far from the starting structure."]}, "run_times": {"this_property": ["HSE06 single point with band energies (44 atoms, 20 k-points, bands at 8 k-points, spin-polarised): 93 s on 32 vCPUs (AMD EPYC)."]}}